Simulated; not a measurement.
{"property": "nucleation of a metal on a surface: a small cluster, flat against heaped", "metal": "In", "atoms": 6, "substrate": "hydroxylated α-Al₂O₃(0001), with 15.3 bridging OH per nm²", "series": ["In clusters on hydroxylated α-Al₂O₃(0001), with 15.3 bridging OH per nm², by the number of atoms", "Clusters of 6 atoms on hydroxylated α-Al₂O₃(0001), with 15.3 bridging OH per nm², by the metal", "Clusters of 6 In atoms, by the substrate"], "slab": "The slab was cut from the bulk crystal, with 4 Al–O₃–Al layers, of which the lowest is held. Each outer Al was replaced by three H. Its back is bare and relaxed. Its cell has 154 atoms.", "method": "Plane-wave PAW DFT, with a dipole correction, a 2×2 k-mesh and 0.03 eV of Gaussian smearing, from which the energies are extrapolated to none. r²SCAN+rVV10 (cutoff 570 eV) chose the structures. PBEsol (510 eV) and rev-vdW-DF2 (510 eV) relaxed those again wherever they give a value, with no wider search. All are on r²SCAN+rVV10's lattice. HSE06+D3(BJ) (510 eV) gives single points on r²SCAN+rVV10's structures. In the DFT code each final energy had a search for lower electronic states with collinear spins, which doesn't try every magnetic order. There is no spin–orbit, zero-point or thermal term, and no vibrations were calculated. The free atom is in each method's lowest state, which needn't be the real atom's.", "search": "The learned potentials PET-MAD-S v1.6.0 and PET-OMat-S v1.0.0 (with D3) and a third one relaxed 550 random, grown and altered starts, and any that split or came within 4.3 Å of its periodic image was dropped. r²SCAN+rVV10 at 450 eV on a 1×1 k-mesh shifted off Γ began to relax 22 of their low structures, and went on with 8, of which 3 had the full settings. A potential also chose some of the relaxations' steps, but every structure here ends on DFT's own forces (at most 0.06 eV/Å, or 0.08 in the other relaxed methods).", "definitions": "A cluster is heaped if an atom sits on top of others, or stands over 1.2 Å above one and clearly further from the slab, so an upright one counts. Any other is called flat, and can be tilted, puckered or even three-dimensional. Either may be a saddle. One under which a bond of the slab has parted counts apart, as reacted. Reactions, alloying and defects weren't searched for. But for their difference, the energies are of the lower of flat and heaped, and a positive binding is a gain.", "known_errors": "This method missed our own marks against measurements. In r²SCAN+rVV10, dimers' binding on metals had a median error of 47% (0.09 eV; always guessing the measured median gives 34%), too strong in 6 of 14, with the right sign in 10 of 11 changes over 0.1 eV. Lone atoms' binding, nearly all on metals, had a median error of 26% (0.53 eV; always guessing the measured median gives 15%), too strong in 21 of 26, with the right sign in 48 of 62 changes over 0.1 eV. Whether the flat cluster of six is the lower gave the observed wetting in 50 of 59 pairs, and wrongly said 'wets' in 9 and 'does not wet' in 0, while guessing that metals alone are wetted gets 50. No nitride, silica or passivated face was among these. A search of twice the effort from another seed, on 25 random pairs of this sort, ended over 0.1 eV lower for 8 of 129 structures and as much higher for 1 (by at most 1.2 eV, or 11% of that one's binding against free atoms). It found 6 forms that the first hadn't, and missed 3. With a denser mesh (and a metal one layer thicker) or a wider sheet, the binding per atom of 12 clusters of four against free atoms moved by at most 0.09 eV (2%). Heaped less flat moved by at most 0.11 eV (10% of its mean size), but for one case whose new search missed the lowest heap, by 2.0 eV.", "note": "Its flat form's atoms differ in height by 1.1 Å, so that form isn't a level layer.", "energies_eV": {"heaped less flat, for the whole cluster (positive if flat is lower)": {"r²SCAN+rVV10": -0.05, "PBEsol": -0.21, "rev-vdW-DF2": -0.02, "HSE06+D3(BJ)": 0.04}, "binding per atom, against lone adatoms": {"r²SCAN+rVV10": 0.86, "PBEsol": 1.03, "rev-vdW-DF2": 0.85, "HSE06+D3(BJ)": 0.73}, "binding of the last atom, against a lone adatom": {"r²SCAN+rVV10": 1.35, "PBEsol": 1.69, "rev-vdW-DF2": 1.38}, "binding per atom, against free atoms": {"r²SCAN+rVV10": 1.85, "PBEsol": 1.9, "rev-vdW-DF2": 1.73, "HSE06+D3(BJ)": 1.83}, "binding against two clusters, of 4 and 2 atoms": {"r²SCAN+rVV10": 1.63, "PBEsol": 2.12, "rev-vdW-DF2": 1.58, "HSE06+D3(BJ)": 1.31}, "binding against two clusters, of 3 and 3 atoms": {"r²SCAN+rVV10": 2.17, "PBEsol": 2.64, "rev-vdW-DF2": 2.14}}, "agreement_on_the_sign": {"heaped less flat, for the whole cluster (positive if flat is lower)": "too close to tell, as a value is within 0.05 eV of zero", "binding per atom, against lone adatoms": "all 4 methods agree"}, "structures_in_r²SCAN+rVV10": {"surface_cell_ang": [[12.58, 0.0], [-6.29, 10.89]], "flat": {"shape": "three-dimensional", "raised_atoms": 0, "distances_between_neighbours_ang": [2.82, 2.82, 2.85, 2.89, 2.92, 2.97, 2.98, 3.63, 3.86], "each_atom's_nearest_in_the_slab_ang": ["O 2.56, H 2.85", "H 2.87, H 3.18", "H 3.29", "O 2.57, H 2.76", "O 2.58, H 2.73, H 2.75", "H 2.76"], "heights_over_the_clean_slab's_highest_atom_but_H_ang": [2.54, 3.53, 3.6, 2.5, 2.55, 3.57], "largest_move_of_a_slab_atom_but_H_ang": 0.14, "bader_charge_e": 0.24, "atoms'_Hirshfeld_moments_muB": [0.0, 0.0, 0.0, 0.0, 0.0, 0.0], "moment_of_the_cell_muB": 0.0, "highest_filled_and_lowest_empty_level_on_the_mesh_from_the_vacuum_eV": [-4.41, -3.7], "binding_within_the_cluster_lifted_off_and_frozen_eV": 8.93, "binding_of_that_frozen_cluster_to_the_slab_eV": 2.13, "distance_to_its_periodic_image_ang": 6.2, "atoms_from_its_middle_ang": ["In 1.89 -2.58 -0.51", "In 1.36 0.07 0.49", "In -1.46 -0.06 0.55", "In -1.96 2.66 -0.55", "In 1.01 2.72 -0.50", "In -0.84 -2.81 0.52"], "nearest_slab_atoms_ang": ["O 1.87 -2.23 -3.05", "O -1.55 2.06 -3.01", "O 1.01 2.44 -3.06", "H -0.46 4.26 -2.21", "H 1.77 3.06 -3.12", "H -0.59 -2.40 -2.20", "H 2.62 -1.60 -3.09", "H 0.37 -0.39 -2.17", "H -1.13 1.18 -2.98", "H -3.92 1.04 -2.19", "H 4.00 -4.11 -2.19", "H 1.47 -5.16 -2.20", "H 3.03 0.54 -2.18", "O -3.50 3.95 -3.06", "H -2.75 4.58 -3.06", "H 2.16 5.27 -2.20"]}, "heaped": {"shape": "three-dimensional", "raised_atoms": 3, "distances_between_neighbours_ang": [2.79, 2.88, 2.89, 2.93, 2.94, 3.03, 3.09, 3.16, 3.2], "each_atom's_nearest_in_the_slab_ang": ["H 4.64", "O 2.57, H 2.76, H 2.93", "O 2.44, H 2.77", "H 5.15", "H 2.76", "H 3.02, H 3.15, H 3.22, O 3.29, H 3.41"], "heights_over_the_clean_slab's_highest_atom_but_H_ang": [5.19, 2.54, 2.33, 5.59, 3.59, 3.13], "largest_move_of_a_slab_atom_but_H_ang": 0.12, "bader_charge_e": 0.15, "atoms'_Hirshfeld_moments_muB": [0.0, 0.0, 0.0, 0.0, 0.0, 0.0], "moment_of_the_cell_muB": 0.0, "highest_filled_and_lowest_empty_level_on_the_mesh_from_the_vacuum_eV": [-4.19, -3.36], "binding_within_the_cluster_lifted_off_and_frozen_eV": 9.53, "binding_of_that_frozen_cluster_to_the_slab_eV": 1.58, "distance_to_its_periodic_image_ang": 8.5, "atoms_from_its_middle_ang": ["In -0.03 -1.67 1.46", "In 1.47 1.28 -1.18", "In 1.13 -1.62 -1.40", "In 0.66 1.16 1.87", "In -1.33 1.78 -0.14", "In -1.90 -0.92 -0.60"], "nearest_slab_atoms_ang": ["O 0.41 -1.11 -3.67", "O 1.11 1.49 -3.72", "H 1.84 2.14 -3.78", "H -1.43 1.23 -2.85", "H -0.48 -3.35 -2.85", "H 3.20 -0.35 -2.89", "O 1.95 -3.15 -3.73", "H -0.40 -0.56 -3.65", "H 2.73 -2.57 -3.74", "H -2.04 -0.90 -3.62", "H -0.39 3.26 -2.86", "H -3.90 0.19 -2.86", "H 4.23 1.67 -2.90", "O 3.05 -0.53 -3.83", "O -2.62 -1.66 -3.73"]}}, "states_in_HSE06+D3(BJ)": {"flat": {"moment_of_the_cell_muB": 0.0, "highest_filled_and_lowest_empty_level_on_the_mesh_from_the_vacuum_eV": [-4.42, -3.5]}, "heaped": {"moment_of_the_cell_muB": 0.0, "highest_filled_and_lowest_empty_level_on_the_mesh_from_the_vacuum_eV": [-4.24, -3.15]}, "clean slab": {"band_edges_from_the_vacuum_on_a_3x3_mesh_through_Gamma_eV": [-6.32, -0.63]}, "D3's_part_of_heaped_less_flat_which_can_jump_with_coordination_eV": 0.4}, "lone_adatom": {"binding_against_the_free_atom_eV": {"r²SCAN+rVV10": 0.99, "PBEsol": 0.87, "rev-vdW-DF2": 0.88, "HSE06+D3(BJ)": 1.1}, "in_r²SCAN+rVV10": {"each_atom's_nearest_in_the_slab_ang": ["O 2.40, H 2.68"], "heights_over_the_clean_slab's_highest_atom_but_H_ang": [2.33], "largest_move_of_a_slab_atom_but_H_ang": 0.06, "bader_charge_e": 0.11, "atoms'_Hirshfeld_moments_muB": [0.6], "moment_of_the_cell_muB": 1.0, "highest_filled_and_lowest_empty_level_on_the_mesh_from_the_vacuum_eV": [-3.01, -2.09]}}, "free_atom's_unpaired_electrons": {"r²SCAN+rVV10": 1.0, "PBEsol": 1.0, "rev-vdW-DF2": 1.0, "HSE06+D3(BJ)": 1.0}, "clean_slab_in_r²SCAN+rVV10": {"band_edges_from_the_vacuum_on_a_3x3_mesh_through_Gamma_eV": [-5.57, -0.57]}, "other_runs": "Those of the lone adatom, the clean slab and the other references are in this pair's record of two atoms, and each smaller cluster's in its own.", "run_times": ["relaxations with a learned potential, and not DFT, 5 runs (160 atoms): 1 to 26 s each on one shared H100.", "search for a cluster's structures on the learned potential PET-MAD-S v1.6.0 (160 atoms): 1,166 s on 8 vCPUs (AMD EPYC).", "search for a cluster's structures on the learned potential PET-OMat-S v1.0.0 (160 atoms): 1,564 s on 8 vCPUs (Intel Xeon).", "r²SCAN+rVV10 points of a first look at a cluster, in the DFT code, 8 runs (160 atoms): 158 to 663 s each on 8 vCPUs (AMD EPYC, AMD EPYC 9755, Intel Xeon).", "r²SCAN+rVV10 points of a first look at a cluster (first steps chosen on PET-MAD-S v1.6.0, corrected to them), in the DFT code, 7 runs (160 atoms): 170 to 798 s each on 8 vCPUs (AMD EPYC, AMD EPYC 9755, Intel Xeon).", "r²SCAN+rVV10 points of a first look at a cluster (first steps chosen on PET-OMat-S v1.0.0, corrected to them), in the DFT code, 7 runs (160 atoms): 141 to 399 s each on 8 vCPUs (AMD EPYC, AMD EPYC 9755, Intel Xeon).", "r²SCAN+rVV10 points that relax a cluster, in the DFT code, 4 runs (160 atoms): 64 to 91 s each on 8 vCPUs (AMD EPYC, Intel Xeon).", "r²SCAN+rVV10 points that relax a cluster (first steps chosen on PET-MAD-S v1.6.0, corrected to them), in the DFT code, 4 runs (160 atoms): 195 to 425 s each on 8 vCPUs (AMD EPYC, Intel Xeon).", "r²SCAN+rVV10 points that relax a cluster, with the search for lower states, in the DFT code, 2 runs (160 atoms): 436 to 1,033 s each on 16 vCPUs (AMD EPYC, Intel Xeon).", "r²SCAN+rVV10 points that relax a cluster, with the search for lower states (first steps chosen on PET-MAD-S v1.6.0, corrected to them), in the DFT code (160 atoms): 281 s on 16 vCPUs (AMD EPYC).", "PBEsol points that relax a cluster, with the search for lower states, in the DFT code, 2 runs (160 atoms): 210 to 391 s each on 16 vCPUs (AMD EPYC, Intel Xeon).", "rev-vdW-DF2 points that relax a cluster, with the search for lower states, in the DFT code, 2 runs (160 atoms): 413 to 415 s each on 16 vCPUs (Intel Xeon).", "HSE06+D3(BJ) single point of a cluster on its slab, with the search for lower states, in the DFT code (160 atoms): 1,191 s on 32 vCPUs (AMD EPYC).", "r²SCAN+rVV10 single points of a cluster lifted off its slab, with the search for lower states, in the DFT code, 2 runs (6 atoms): 383 to 582 s each on 8 vCPUs (Intel Xeon).", "HSE06+D3(BJ) single point of a cluster on its slab, with the search for lower states, in the DFT code (160 atoms): 65 s on one H100."]}